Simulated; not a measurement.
{"solid": "IrF3", "about": "A crystal that was tested as a rival to conductors in their atomic layer deposition. It may be unstable, or no solid at these temperatures. It was relaxed from a database's structure, with no shaking. No other forms were searched, so this needn't be the lowest or the usual one.", "method": "Plane-wave PAW DFT, with no Hubbard U or spin–orbit coupling. rev-vdW-DF2 made the structures, and the other functionals are single points on those. Each energy had a search for lower electronic states, and is extrapolated to no smearing. optB88-vdW is close kin to rev-vdW-DF2, so their agreement shows little, and RPBE has no dispersion, which leaves layered and molecular crystals strained or unbound. Every functional's thermal terms come from rev-vdW-DF2's harmonic phonons (by phonopy), at a fixed volume, with no electronic, magnetic or configurational entropy. Melting, sublimation and other changes of phase are ignored.", "lab_check": "This sort of solid hasn't been checked against measurements here.", "formation_in_eV_an_atom": {"from": "solid Ir and F₂ as an ideal gas at 1 bar", "static_energy": {"rev-vdW-DF2": -1.343, "r²SCAN+rVV10": -1.55, "optB88-vdW": -1.451, "RPBE": -1.148}, "agreement_on_that": "The methods agree on the sign, and range over 0.40 eV an atom, or 29% of their mean.", "enthalpy_at_298_K": {"rev-vdW-DF2": -1.326, "r²SCAN+rVV10": -1.532, "optB88-vdW": -1.434, "RPBE": -1.13}, "free_energy_at_200_°C": {"rev-vdW-DF2": -1.019, "r²SCAN+rVV10": -1.226, "optB88-vdW": -1.127, "RPBE": -0.824}, "free_energy_at_300_°C": {"rev-vdW-DF2": -0.956, "r²SCAN+rVV10": -1.163, "optB88-vdW": -1.064, "RPBE": -0.761}, "free_energy_at_400_°C": {"rev-vdW-DF2": -0.894, "r²SCAN+rVV10": -1.1, "optB88-vdW": -1.001, "RPBE": -0.698}}, "in_rev-vdW-DF2": {"space_group": "R-3c (167)", "volume_in_Å³_an_atom": 12.21, "shortest_distances_in_Å": {"F–F": 2.813, "F–Ir": 2.023}, "structure": {"cell": {"a_Å": 5.414, "b_Å": 5.414, "c_Å": 5.414, "alpha": 54.461, "beta": 54.461, "gamma": 54.461}, "fractional_positions": "Ir 0.5000 0.5000 0.5000; Ir 0.0000 0.0000 0.0000; F 0.9223 0.2500 0.5777; F 0.5777 0.9223 0.2500; F 0.7500 0.4223 0.0777; F 0.4223 0.0777 0.7500; F 0.0777 0.7500 0.4223; F 0.2500 0.5777 0.9223"}, "phonons": {"atoms_in_the_supercell": 48, "highest_in_cm⁻¹_with_no_LO–TO_splitting": 550, "zero_point_energy_in_eV_an_atom": 0.058, "entropy_at_298_K_in_J/K_a_mole_of_formula_units": 88.7}}, "Kohn–Sham_gap_in_eV_on_the_k-mesh,_which_can_miss_the_band_edges_or_a_crossing": {"rev-vdW-DF2": 1.14, "r²SCAN+rVV10": 1.64, "optB88-vdW": 1.17, "RPBE": 1.19}, "run_times": ["rev-vdW-DF2 relaxation of a crystal (8 atoms): 7 s on 16 vCPUs (AMD EPYC).", "rev-vdW-DF2 single point, with a search for lower electronic states (8 atoms): 7 s on 16 vCPUs (AMD EPYC).", "r²SCAN+rVV10 single point, with a search for lower electronic states (8 atoms): 12 s on 16 vCPUs (AMD EPYC).", "optB88-vdW single point, with a search for lower electronic states (8 atoms): 6 s on 16 vCPUs (AMD EPYC).", "RPBE single point, with a search for lower electronic states (8 atoms): 5 s on 16 vCPUs (AMD EPYC).", "rev-vdW-DF2 forces for phonopy's finite displacements, in the DFT code (48 atoms): 46 s on 16 vCPUs (AMD EPYC)."]}